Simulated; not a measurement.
{"formula": "Ga4GeS7", "space_group": "Pc", "property": "surface energy and band edges", "of": {"face": "(1 1 -2)", "terminations": ["2 S (out of GeS2), with Ga at 0.12 Å and Ga at 0.74 Å beneath it as cut", "Ge (out of GeS2), with Ga at 0.13 Å and S at 0.23 Å beneath it as cut"]}, "method": {"name": "r²SCAN on a slab", "program": "dft"}, "notes": ["The cut shares one plane's atoms unevenly between the two sides, and a face that ends in a whole plane can have very different values.", "The cut breaks 5.2 Ga–S (2.29 to 2.34 Å) and 0.7 Ge–S (2.53 Å) bonds per nm², for the two new faces together.", "The slab's two sides differ, so its energy and stress are their means, and any pair of numbers is in the order of the terminations.", "The slab is bare and stoichiometric. A learned potential (PET-OMat) chose its cut.", "The remaining notes are on the crystal's structure and ground state.", "The gap in r²SCAN is typically 20 to 30% too narrow, by our tests."], "caution": "Some of these results are doubtful; see the notes after them.", "values": {"mean_surface_energy_J_per_m2": null, "ionisation_energy_eV": null, "electron_affinity_eV": null}, "structure": {"cell": {"a": 7.221, "b": 6.451, "c": 12.467, "beta": 107.14}, "sites": [["Ga", "2a", 0, 0.0748, 0], ["Ga", "2a", 0.2566, 0.4228, 0.5094], ["Ga", "2a", 0.3794, 0.2497, 0.2459], ["Ga", "2a", 0.5153, 0.0823, 0.0035], ["Ge", "2a", 0.8726, 0.3213, 0.223], ["S", "2a", 0.0976, 0.0572, 0.1937], ["S", "2a", 0.2206, 0.2492, 0.9305], ["S", "2a", 0.3569, 0.4192, 0.6951], ["S", "2a", 0.4866, 0.2566, 0.4415], ["S", "2a", 0.6151, 0.0608, 0.1971], ["S", "2a", 0.7324, 0.2665, 0.95], ["S", "2a", 0.9668, 0.2579, 0.4321]], "relaxed_in": "r²SCAN", "starting_structure": "a guess, made by putting other elements into another crystal's structure, and relaxing or resizing it with learned potentials", "slab": {"atoms": 120, "thickness_A": 20.6, "surface_cell": {"a": 9.68, "b": 14.0, "gamma": 96.8}}}, "ground_state": {"method": "r²SCAN", "program": "dft", "energy_above_hull_meV_per_atom": 7, "magnetic_order": "none"}, "notes_on_the_results": {"notes": ["As cut, the slab has an electric field inside, from a polar cut or from charge that passes between its sides, and it wasn't relaxed. Another termination of this face needn't have one. Such a field tilts a slab's levels, and makes its energy depend on its thickness. So its figures are unreliable, and none is given as a value."], "on_the_method": {"known_error": "None applies, since it gives no value."}}, "run_times": {"this_property": ["The learned potential PET-OMat, first guess at the structure, which DFT may not use (24 atoms): 12 s on 4 vCPUs (AMD EPYC).", "The learned potential PET-OMat, screening and relaxations of candidate slabs, 5 runs: from 71 s (at most 128 atoms, 1 face) to 5.3 min (at most 128 atoms, 15 faces) on 16 vCPUs (AMD EPYC), summing to 14 min.", "r²SCAN relaxation in a fixed cell, 2 runs (6 k-points, cell with vacuum): 53 s (48 atoms, 5 steps) and 92 s (72 atoms, 6 steps) on 16 vCPUs (Intel Xeon).", "r²SCAN single point, 17 runs: from 39 s (48 atoms, 6 k-points, cell with vacuum) to 21 min (120 atoms, 24 k-points, cell with vacuum) on 16 vCPUs (Intel Xeon), summing to 89 min.", "r²SCAN single point, 5 runs: from 47 s (24 atoms, 24 k-points) to 62 s (24 atoms, 32 k-points) on 4 vCPUs (Intel Xeon), summing to 4.7 min.", "r²SCAN single point with band energies (72 atoms, 6 k-points, bands at 17 k-points, cell with vacuum): 2.2 min on 16 vCPUs (Intel Xeon).", "r²SCAN single point with band energies, 2 runs (24 atoms, bands at 1 k-point): 25 s (24 k-points) and 26 s (12 k-points) on 4 vCPUs (Intel Xeon).", "HSE06 single point with band energies (24 atoms, 24 k-points, bands at 2 k-points): 45 s on 32 vCPUs (Intel Xeon).", "HSE06 single point (48 atoms, 2 k-points, cell with vacuum): 66 s on 16 vCPUs (Intel Xeon).", "Together these used 30 vCPU-hours.", "These runs were for 7 cuts of its faces together."]}}